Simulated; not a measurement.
{"reaction": "MoF6 + SiH2Cl2 → MoHF5 + SiHCl2F", "what": "Exchange of ligands in the gas: F on Mo changes places with H on the Si of SiH2Cl2.", "about": "One reaction of two uncharged molecules in the gas. The first is a precursor for atomic layer or chemical vapour deposition, a fragment of one or the product of its earlier exchanges, and the other a co-reactant, etchant, by-product or radical that it may meet. Such reactions run where doses overlap, and are only analogues of those on a surface. The reaction was listed by rule, so the same pair may react faster in another way, and its molecules may never have been made. Each is taken as a monomer, though some, such as BH3 and many of Al's, dimerise. Formulas show which atoms are joined, and no multiple bonds.", "method": {"program": "PySCF 2.15.1, in Gaussian basis sets with density fitting. Elements beyond Kr have scalar-relativistic core potentials, and lighter ones no relativity.", "search": "The learned potential OrbMol-v2 searched each molecule's shapes, conformers and spins. It sought the path from random guesses with the bonds half made, and by drawing the free molecules together, and followed each saddle down on both sides. Isomers of one complex are taken to interconvert freely.", "structures": "The lowest few forms of each molecule and the lowest path's saddles were relaxed in ωB97X-D3(BJ), in def2-TZVP with def2-SVP on C and H. So were that path's intermediates, and the reactants' complex and the deepest one where the potential binds them by over 34 kJ/mol, in one whole spin. That functional also gave the harmonic vibrations (by finite differences), the dipoles, the Mayer bond orders and the Hirshfeld charges, whose free atoms are spherical, spin-restricted Hartree–Fock ones.", "energies": "Single points on those structures in def2-TZVPD, with no counterpoise correction. ωB97M-V is the main method, and each molecule has the spin that is lowest in it. Open shells are unrestricted, and so is a singlet saddle, pair's complex or molecule with a partly filled d shell, where ωB97X-D3(BJ) finds that lower. Those states were tested for stability only in that functional, from which the others start. The d⁰ molecules of Cr, Ru and Os were tested too, unless a doubt says otherwise, but are taken as open shells only where all four functionals prefer that by 8 kJ/mol or more, since exact exchange favours it. Other singlet molecules are restricted and untested. r²SCAN has no exact exchange, and usually puts barriers too low. Spin–orbit coupling is left out, but for the levels of free O, OH and halogen atoms, which are from separate first-order PBE0 runs in our DFT code.", "CCSD(T)": "On restricted Hartree–Fock orbitals with a frozen core, in def2-TZVPP, plus MP2's change on going to def2-QZVPP. It isn't extrapolated to a complete basis. Transition metals' outer s and p shells, and the d shells of Ga to Br and In to I, are correlated in these valence bases with no counterpoise correction, which overbinds their saddles and complexes (by up to 26 kJ/mol, or 39%, in a few tests in MP2).", "thermal_terms": "Ideal gases at 1 bar, of rigid rotors with unscaled harmonic vibrations, each in one conformer. The entropy of modes under about 100 cm⁻¹ is damped by Grimme's formula. All the methods share these terms.", "rates": "Transition-state theory from the free reactants over each saddle, with Eckart's tunnelling. That is in series with their meeting, as hard spheres 5 Å across, and with the products' parting, by detailed balance with such a meeting (or for a single product, with its falling apart at kT/h). They're forward rates, in the limit of high pressure, with any complex in a steady state. An error of 10 kJ/mol changes one eightfold at 300 °C. The shared entropies' error can be tenfold too, and isn't in the spread."}, "known_errors": ["Against measurements on small molecules, ωB97M-V missed three of our five marks. Its reaction enthalpies are off by 7 kJ/mol on average (8%) in 27 cases with no transition metal, which passed, and by 20 (24%) in 14 with one, which missed. Its 16 rates of abstraction are off threefold on average, which passed. Its 12 other rates are off twentyfold, and their changes between like cases by 106%, which missed. The worst are its only two of transition metals: Ti(NMe2)4 with NH3 is ten million times too slow, for no known reason, and Fe(CO)4 with H2, which changes spin, 20,000 times too fast. Its 20 activation energies are off by 7 kJ/mol (42%), which missed. In that order CCSD(T), which lacks that Ti case, is off by 6%, 16%, elevenfold, eightfold and 21%. Four more cases have no calculated rate. Nearly all the rates are of silanes and germanes, and none is of Mo, W, Ru, Rh or Ir, nor of an exchange between centres, a silylation, an addition to an oxo or a transfer of O.", "In 47 random cases with a rate, most of them small, a separate search from other random starts gave one over ten times higher in 1 (2%), by 300,000 times, and over ten times lower in 2.", "DFT refines only the potential's lowest saddle for a stage, unless that fails. "], "molecules": {"MoF6": {"spin": "singlet", "reacting_bonds": ["Mo–F 1.82 Å, order 0.97"], "charges_e": ["Mo +1.15"], "dipole_D": 0.0, "symmetry_number": 24}, "SiH2Cl2": {"spin": "singlet", "reacting_bonds": ["Si–H 1.47 Å, order 0.94"], "charges_e": ["Si +0.35"], "dipole_D": 1.23, "symmetry_number": 2}, "MoHF5": {"spin": "singlet", "reacting_bonds": ["Mo–H 1.65 Å, order 0.92"], "charges_e": ["Mo +1.06"], "dipole_D": 0.94, "symmetry_number": 1}, "SiHCl2F": {"spin": "singlet", "reacting_bonds": ["Si–F 1.59 Å, order 1.15"], "charges_e": ["Si +0.43"], "dipole_D": 1.05, "symmetry_number": 1}}, "reaction_enthalpy_at_298_K_kJ_mol": {"ωB97M-V": -33.4, "PW6B95-D3(BJ)": -28.7, "PBE0-D3(BJ)": -23.3, "r²SCAN-D4": -5.9, "CCSD(T)": -35.8, "range": "29.9 kJ/mol, 118% of their mean size", "signs": "agree"}, "of_which_zero_point_kJ_mol": 3.1, "reaction_entropy_at_298_K_J_mol_K": 26.9, "ωB97M-V_reaction_free_energy_at_1_bar_kJ_mol": {"100 °C": -43.4, "200 °C": -46.1, "300 °C": -48.7, "400 °C": -51.2}, "paths": [{"whole_spin": "singlet", "tries": 192, "path": "The lowest found. A lower one may exist.", "stages": [{"saddle_between": "the reactants' complex and the products' complex, by descents in DFT", "imaginary_mode_cm-1": "143i", "enthalpy_over_the_free_reactants_at_298_K_kJ_mol": {"ωB97M-V": 83.5, "PW6B95-D3(BJ)": 72.9, "PBE0-D3(BJ)": 79.5, "r²SCAN-D4": 75.9, "CCSD(T)": 83.4, "range": "10.6 kJ/mol, 13% of their mean size", "signs": "agree"}, "of_which_zero_point_kJ_mol": 7.6, "entropy_at_298_K_J_mol_K": -168.9, "parting": ["Mo–F 2.00 Å, order 0.56", "Si–H 1.56 Å, order 0.52"], "forming": ["Mo–H 1.88 Å, order 0.43", "Si–F 2.03 Å, order 0.36"], "other_bonds_between_the_two": ["Mo–Si 3.01 Å, order 0.22"], "charge_on_the_first_reactants_atoms_e": -0.02, "structure_Å": "Mo 0.00 0.00 0.00; F -1.55 -0.34 0.93; F 0.65 -0.37 -1.85; F -1.07 1.21 -0.86; F 0.53 0.34 1.71; F 0.72 -1.65 0.22; F 1.31 1.23 -0.27; Cl 0.20 -3.01 -2.80; Si -0.98 -1.40 -2.48; H -1.01 -0.32 -3.47; H -1.17 -1.12 -0.96; Cl -2.90 -2.14 -2.51"}]}], "rates": {"°C": [100, 200, 300, 400], "log10_rate_constant_cm3_per_molecule_and_s": {"ωB97M-V": [-27.0, -24.4, -22.8, -21.5], "PW6B95-D3(BJ)": [-25.5, -23.3, -21.8, -20.7], "PBE0-D3(BJ)": [-26.5, -24.0, -22.4, -21.2], "r²SCAN-D4": [-25.9, -23.6, -22.1, -21.0], "CCSD(T)": [-27.0, -24.4, -22.7, -21.5], "range": [1.5, 1.1, 1.0, 0.8]}, "ωB97M-V_log10_chance_per_collision": [-17.4, -14.9, -13.3, -12.1], "ωB97M-V_limited_at_300_°C_by": "a saddle", "ωB97M-V_tunnelling_factor_at_the_highest_saddle": [1.0, 1.0, 1.0, 1.0]}, "run_times": ["search over shapes, conformers and spins, with the learned potential OrbMol-v2, 4 runs (5 to 7 atoms): 12 to 35 s each on 4 vCPUs (AMD EPYC, Intel Xeon).", "ωB97X-D3(BJ) relaxations and vibrations, and single points in four functionals, in PySCF, 2 runs (7 atoms): 222 to 287 s each on 8 vCPUs (AMD EPYC, Intel Xeon).", "ωB97X-D3(BJ) relaxations and vibrations, and single points in four functionals, in PySCF, 2 runs (5 atoms): 66 to 121 s each on 4 vCPUs (AMD EPYC, Intel Xeon).", "search for a reaction's path, with the learned potential OrbMol-v2, 2 runs (12 atoms): 404 to 611 s each on 16 vCPUs (AMD EPYC).", "ωB97X-D3(BJ) saddle search and vibrations, and single points in four functionals, in PySCF (12 atoms): 2,819 s on 16 vCPUs (AMD EPYC).", "CCSD(T) in a triple-zeta basis, and MP2 in that and a quadruple-zeta one, in PySCF (12 atoms): 5,175 s on 32 vCPUs (AMD EPYC).", "CCSD(T) in a triple-zeta basis, and MP2 in that and a quadruple-zeta one, in PySCF (7 atoms): 585 s on 16 vCPUs (AMD EPYC).", "CCSD(T) in a triple-zeta basis, and MP2 in that and a quadruple-zeta one, in PySCF, 2 runs (5 atoms): 63 to 154 s each on 4 vCPUs (AMD EPYC).", "CCSD(T) in a triple-zeta basis, and MP2 in that and a quadruple-zeta one, in PySCF (7 atoms): 765 s on 8 vCPUs (AMD EPYC)."]}